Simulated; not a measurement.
{"material": "Fm-3m K₂SiF₆(111) on Fm-3m Rb₂Se(111)", "family": "junctions of semiconductors and insulators", "design": {"substrate": "Rb2Se", "film": "K2SiF6", "fit": 1}, "method": "One abrupt interface between two stoichiometric slabs in vacuum, at 0 K, with the film strained to the substrate. Indices are on the axes of each space group's standard setting. Each crystal was relaxed beforehand in r²SCAN+rVV10 in VASP. The learned potential PET-MAD ranked its faces and endings, and with D3 chose the arrangement, and but for magnetic metals and some other magnets set the film's thinning and inner displacements and each slab's far face, which DFT holds as they are. r²SCAN+rVV10 in our DFT code (PAW, 480 eV, dipole correction) relaxed up to 6 Å on each side of the interface, and the same atoms of each slab alone, for up to three pairs of endings. The values are those of the pair with the highest work of separation less the cost of its two cuts, which is the potential's less what the bare slabs gain in DFT. Band edges are those of the unstrained bulk crystals in HSE06, plus any spin–orbit shift from r²SCAN in VASP, lined up by the atoms' potentials in each slab's middle, and followed to the interface along any field there.", "check_against_measurements": {"summary": "The valence offsets were compared with published measurements on 103 pairs, whatever face was measured, and the conduction offsets on 40, many of them derived from measured gaps. They were 0.91 and 0.93 eV off (root mean square). Half of the valence offsets were within 0.38 eV, but 19 missed by over 1 eV, and the worst by 3.9 eV. Sorted afterwards, those with a face that is said to be made neutral by a partly filled plane, or with a warning of a field, did no better than predicting no change, and those with a gap of over 6 eV were about 1.2 eV off. The work and the dipole are unchecked. About a fifth of the library was added after this comparison: most of its magnets, ordered alloys and semimetals, every crystal of over 24 atoms, and those with Pr, Nd or a noble gas.", "properties": {"valence offset": {"bar": "missed, with a mean error in a change of 0.92 eV, against a bar of 0.35 and 1.76 for predicting no change", "least_change_taken_as_resolved": "0.95 eV"}, "conduction offset": {"bar": "missed, with a mean error in a change of 0.70 eV, against a bar of 0.35 and 1.42 for predicting no change", "least_change_taken_as_resolved": "0.95 eV"}}}, "known_limit": "Our DFT code often warns that a k-mesh, which is shifted off Γ, lacks the crystal's symmetry. For 107 bulk crystals with that warning, the HSE06 gaps were within 0.1 eV of VASP's. Its effect on the slabs is untested.", "warnings": ["Nothing tests how far the two crystals would react in time, or whether this interface could be grown. Other faces, endings or oxygen contents can give very different values."], "substrate": {"formula": "Rb2Se", "space_group": "Fm-3m", "lattice_lengths_A": [7.993, 7.993, 7.993], "face": "(111)", "cells_in_the_ending": 1, "outer_planes_before_relaxing": "Rb, Se at 1.2 Å, Rb at 2.3 Å", "on_the_relaxed_bare_face": "each element's outermost atom lies at a depth of 0.0 Å for Rb and 1.2 Å for Se", "hse06_gap_eV": 2.63, "r2scan_rvv10_gap_without_spin_orbit_coupling_eV": 2.12, "spin_orbit_coupling_included": true, "bare_ionisation_energy_eV": 3.4, "bare_electron_affinity_eV": 0.77}, "film": {"formula": "K2SiF6", "space_group": "Fm-3m", "lattice_lengths_A": [7.905, 7.905, 7.905], "face": "(111)", "cells_in_the_ending": 1, "outer_planes_before_relaxing": "KF₃, Si at 1.1 Å, KF₃ at 2.2 Å", "on_the_relaxed_bare_face": "each element's outermost atom lies at a depth of 0.0 Å for K, 0.1 Å for F and 1.0 Å for Si", "note": "The lattice lengths are the unstrained crystal's, and the bare levels the strained film's.", "hse06_gap_eV": 10.2, "r2scan_rvv10_gap_without_spin_orbit_coupling_eV": 8.76, "spin_orbit_coupling_included": false, "bare_ionisation_energy_eV": 9.59, "bare_electron_affinity_eV": -0.61}, "fit": "1 cell of K₂SiF₆(111) on 1 of Rb₂Se(111), with [1-10] along [10-1], in 27.7 Å² and 48 atoms; the film is strained by +1.1% and +1.1% in the plane and −0.6% along its normal", "values": {"valence_offset_eV": -6.32, "conduction_offset_eV": 1.25, "work_of_separation_J_per_m2": 0.49, "shortest_distance_across_A": 2.92, "interface_dipole_eV": -0.13, "alignment": "straddling (type I), with the lower conduction edge in Rb₂Se and the higher valence edge in Rb₂Se"}, "standard_errors": {}, "definitions": {"valence_offset_eV": "The film's valence edge less the substrate's.", "conduction_offset_eV": "The film's conduction edge less the substrate's.", "work_of_separation_J_per_m2": "The energy to part the interface into two relaxed slabs, with the film still strained.", "shortest_distance_across_A": "The shortest distance between an atom of the substrate and one of the film.", "interface_dipole_eV": "How far joining raises the film's levels against the substrate's, from where a common vacuum level puts them."}, "search": ["the learned potential PET-MAD, with D3's dispersion, relaxed 32 placings, and has a work of separation of 0.62 J/m² for this one", "Rb₂Se ends, before relaxing and in one cell of its face, in Rb, Se at 1.2 Å, Rb at 2.3 Å", "K₂SiF₆ ends, before relaxing and in one cell of its face, in KF₃, Si at 1.1 Å, KF₃ at 2.2 Å"], "other_endings": [], "bonding": "shortest distance across 2.92 Å (F–Rb, the film's atom first); contacts within 1.17 times their covalent radii and 0.7 Å of both atoms' shortest: F–Rb 10.8 per nm² at 2.92 Å, K–Se 3.6 per nm² at 3.24 Å", "structure": {"cell_A": [[5.652, 0.0, 0.0], [-2.826, 4.894, 0.0], [0.0, 0.0, 48.0]], "symbols": "Rb Se Rb Rb Se Rb Rb Se Rb Rb Se Rb K F F F Si F F F K K F F F Si F F F K K F F F Si F F F K K F F F Si F F F K", "substrate_atoms": 12, "positions_from_the_learned_potential_A": [[-0.0, 3.27, 6.95], [-0.0, 0.01, 8.12], [2.83, 1.64, 9.33], [0.0, 0.0, 11.62], [2.83, 1.63, 12.78], [0.0, 3.26, 13.93], [2.83, 1.63, 16.24], [0.0, 3.26, 17.39], [0.0, 0.0, 18.55], [0.01, 3.27, 20.9], [0.01, 0.0, 21.9], [2.83, 1.64, 23.11], [2.84, 1.62, 41.05], [1.21, 3.97, 40.98], [-1.21, 3.94, 40.98], [0.02, 1.86, 40.98], [0.01, 3.25, 40.03], [-1.18, 2.55, 39.03], [1.21, 2.58, 39.04], [-0.01, 4.64, 39.04], [-2.82, 4.89, 38.85], [0.01, 3.26, 36.54], [1.15, 0.78, 36.4], [4.42, 0.59, 36.4], [2.95, 3.51, 36.4], [-2.81, 4.89, 35.42], [1.7, 4.11, 34.44], [-1.57, 4.3, 34.43], [-0.1, 1.37, 34.44], [2.84, 1.63, 34.3], [-2.81, 4.89, 32.0], [3.97, 2.41, 31.87], [1.59, 2.22, 31.87], [2.95, 0.25, 31.87], [2.84, 1.63, 30.88], [1.7, 0.84, 29.9], [4.08, 1.04, 29.9], [2.73, 3.0, 29.9], [0.01, 3.26, 29.77], [2.84, 1.63, 27.51], [1.21, 3.97, 27.21], [-1.19, 3.95, 27.21], [0.03, 1.88, 27.22], [0.01, 3.27, 26.24], [-1.19, 2.56, 25.27], [1.23, 2.57, 25.27], [0.0, 4.66, 25.26], [0.01, 0.0, 25.21]], "relaxed_positions_A": [[-0.0, 3.27, 6.95], [-0.0, 0.01, 8.12], [2.83, 1.64, 9.33], [0.0, 0.0, 11.62], [2.83, 1.63, 12.78], [0.0, 3.26, 13.93], [2.83, 1.63, 16.24], [0.0, 3.26, 17.39], [0.0, 0.0, 18.55], [0.01, 3.27, 20.85], [0.01, 0.0, 21.95], [2.83, 1.63, 23.08], [2.84, 1.63, 41.03], [1.21, 3.97, 40.96], [-1.21, 3.94, 40.96], [0.03, 1.86, 40.96], [0.01, 3.26, 40.01], [-1.18, 2.55, 39.01], [1.21, 2.58, 39.02], [-0.01, 4.64, 39.02], [-2.82, 4.89, 38.83], [0.01, 3.26, 36.52], [1.15, 0.78, 36.38], [4.42, 0.59, 36.38], [2.95, 3.52, 36.38], [-2.81, 4.89, 35.4], [1.7, 4.11, 34.42], [-1.57, 4.3, 34.41], [-0.1, 1.38, 34.42], [2.84, 1.63, 34.28], [-2.81, 4.89, 31.98], [3.97, 2.42, 31.84], [1.59, 2.22, 31.85], [2.95, 0.26, 31.85], [2.84, 1.63, 30.86], [1.7, 0.85, 29.88], [4.08, 1.04, 29.88], [2.73, 3.01, 29.88], [0.01, 3.26, 29.75], [2.84, 1.63, 27.45], [1.2, 3.96, 27.27], [-1.19, 3.95, 27.27], [0.02, 1.88, 27.27], [0.01, 3.26, 26.28], [-1.2, 2.56, 25.32], [1.23, 2.57, 25.32], [0.0, 4.66, 25.32], [0.01, 0.0, 25.19]], "largest_force_eV_per_A": 0.073}, "run_times": ["structure search with the learned potential PET-MAD and D3 (48 atoms): 146 s on 16 vCPUs (AMD EPYC).", "r²SCAN+rVV10 potentials and edges of a bulk crystal in our DFT code, 2 runs (3 to 9 atoms): 5 s each on 16 vCPUs (AMD EPYC).", "HSE06 band edges of a bulk crystal in our DFT code, 2 runs (3 to 9 atoms): 5 to 10 s each on 16 vCPUs (AMD EPYC).", "r²SCAN+rVV10 relaxation of a slab in our DFT code, 3 runs (12 to 48 atoms): 22 to 186 s each on 16 vCPUs (Intel Xeon).", "r²SCAN+rVV10 single point of a slab in our DFT code, 3 runs (12 to 48 atoms): 11 to 27 s each on 16 vCPUs (Intel Xeon)."]}